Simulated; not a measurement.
{"formula": "FrCdCmTe3", "space_group": "Cmcm", "property": "altermagnetism and spin splitting", "method": {"name": "r²SCAN+rVV10", "program": "dft", "known_error": "Its classing of a given order agreed with a second analysis for all 137 antiferromagnets in our tests, so it is as sure as the calculated order and structure."}, "notes": ["The values leave out spin–orbit coupling.", "The remaining notes are on the crystal's structure and ground state.", "Nearly all the compounds of Cm and Fr from which the hull is built are copies of like elements' compounds, so a missing competing phase is likelier than usual.", "The gap in r²SCAN+rVV10 is typically 20 to 30% too narrow, by our tests.", "With spin–orbit coupling a gap in r²SCAN+rVV10 is usually too narrow, so it needn't be nearer the real one than the gap without.", "r²SCAN+rVV10 can choose the wrong magnetic order, or give one to a crystal that really has none."], "caution": "The crystal's structure or ground state is in some doubt; see the notes after the results.", "values": {"is_altermagnet": false, "largest_spin_moment_within_a_sphere_μB": 6.84, "best_other_order_less_best_altermagnet_meV_per_magnetic_atom": -3.5}, "structure": {"cell": {"a": 4.553, "b": 17.03, "c": 11.932}, "sites": [["Fr", "4c", 0, 0.2534, 0.25], ["Cd", "4c", 0, 0.5411, 0.25], ["Cm", "4a", 0, 0, 0], ["Te", "4c", 0, 0.9381, 0.25], ["Te", "8f", 0, 0.3759, 0.5478]], "relaxed_in": "r²SCAN+rVV10", "starting_structure": "a guess, made by putting other elements into another crystal's structure, with its cell estimated from like compounds, by learned potentials and a fit to DFT's volumes"}, "ground_state": {"method": "r²SCAN+rVV10", "program": "dft", "energy_above_hull_meV_per_atom": 0, "magnetic_order": "antiferromagnetic"}, "notes_on_the_results": {"notes": ["In the calculated order, spins are opposed in all of the Cm–Cm pairs at 4.55 Å and in all at 5.97 Å. The real crystal's pattern can be another.", "It isn't an altermagnet, since a translation takes one spin's atoms to the other's, which makes the two spins' bands the same at every k-point. Of the orders that were searched, the best altermagnet lies 3.5 meV per Cm higher. That compares the best order of each sort on the structure and k-points of the search's rougher runs, and so leaves out what each gains by relaxing.", "The remaining notes are on the crystal's structure and ground state.", "The ground state's band edges weren't searched for again with spin–orbit coupling, so its gap with that may be too wide."]}}